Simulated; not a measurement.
{"formula": "Ti6Mn5In", "space_group": "Immm", "property": "plasma frequency and Fermi velocity", "method": {"name": "r²SCAN", "program": "The DFT code and BoltzTraP2 26.3.1", "known_error": "In our tests on 28 metals, its plasma frequencies missed the measured ones by 13% in the median and were mostly too high, most of all in the magnets Fe and FeSn, at 1.7 and 2.6 times the measured."}, "notes": ["BoltzTraP2 interpolated the bands from 3306 irreducible k-points. The sums over the Fermi surface are at 300 K, without spin–orbit coupling. The plasma frequency is Drude's, unscreened. All electrons are taken to have one mean free path λ, which isn't calculated. Correlations that make electrons heavier are left out.", "These are the figures of the magnetic order that is given, and can change much with that order.", "The remaining notes are on the crystal's structure and ground state.", "r²SCAN can give a metal moments that are too large, or that the real one lacks, and can choose the wrong order.", "r²SCAN's large moments on Mn made several metals' volumes over 5% too large in our tests."], "structure": {"cell": {"a": 4.393, "b": 6.419, "c": 13.264}, "sites": [["Ti", "4g", 0, 0.2159, 0], ["Ti", "8l", 0, 0.2666, 0.3285], ["Mn", "2b", 0, 0.5, 0.5], ["Mn", "4i", 0, 0, 0.1727], ["Mn", "4j", 0.5, 0, 0.3346], ["In", "2c", 0.5, 0.5, 0]], "relaxed_in": "r²SCAN", "starting_structure": "a guess, made by putting other elements into a known structure and scaling its cell"}, "values": {"plasma_frequency_eV": 3.62, "rms_fermi_velocity_1e5_m_per_s": 2.9, "resistivity_times_mean_free_path_1e-16_ohm_m2": 13.2, "lowest_plasma_frequency_eV": 3.22, "highest_plasma_frequency_eV": 3.97, "resistivity_times_mean_free_path_along_best_axis_1e-16_ohm_m2": 12.2, "resistivity_times_mean_free_path_along_worst_axis_1e-16_ohm_m2": 15.6, "spin_polarisation_of_current_percent": 57}, "ground_state": {"method": "r²SCAN", "program": "dft", "energy_above_hull_meV_per_atom": 51, "magnetic_order": "ferrimagnetic"}, "notes_on_the_results": {"notes": ["The plasma frequency is 3.97 eV along b, 3.63 along a and 3.22 along c, with a root mean square of 3.62.", "The resistivity times λ is 12.2 × 10⁻¹⁶ Ω m² along a, 12.4 along b and 15.6 along c, with a harmonic mean of 13.2.", "The mean plasma frequency is 3.21 eV for the majority spin and 1.67 eV for the minority spin, which add in squares. In these sums the two spins have 0.32 and 0.61 states per eV and atom, with root-mean-square velocities of 4.37 and 1.66 × 10⁵ m/s. With one relaxation time, the current's spin polarisation is 57%, in favour of the majority spin."]}, "run_times": {"this_property": ["r²SCAN single point with band energies, 17 runs (12 atoms, 480 k-points, spin-polarised): from 23 s (bands at 188 k-points) to 56 s (bands at 320 k-points) on 16 vCPUs, summing to 12 min.", "BoltzTraP2, band interpolation and Boltzmann transport, 4 runs (12 atoms, 19 bands): from 5 s (77 irreducible k-points) to 13 s (1,178 irreducible k-points) on 4 vCPUs (Intel Xeon), summing to 35 s.", "BoltzTraP2, band interpolation and Boltzmann transport (12 atoms, 19 bands, 3,306 irreducible k-points): 1.9 min on 32 vCPUs (AMD EPYC).", "Together these used 4.2 vCPU-hours."]}}